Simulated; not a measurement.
{"formula": "Ba2SiS8O28", "space_group": "P2_1/c", "property": "orbital make-up of the electronic states", "method": {"name": "r²SCAN, with Löwdin's projections of the states", "program": "our DFT code", "known_error": "In our tests on 61 crystals, our DFT code and VASP agreed within 0.05 eV on a centre and 1 point on a share nine times in ten, but another choice of orbitals often changes a share by 10 to 60% of itself, and typically moves a centre by 0.1 eV, or by 0.3 for an early metal's d and 0.7 for a metal's p."}, "notes": ["Our DFT code projects the states on free atoms' orbitals, made orthogonal by Löwdin's method, and our own script averages over energy, so counts and shares are approximate.", "A shell's centre is the mean energy of the middle 80% of its filled states, over all its element's atoms, and its marks are the means around their 10% and 90% points. Its count includes its share of the bonds, so a formally empty shell has one too.", "Energies are from the valence-band top, and states are counted down to −12 eV, or −17 for Ba 5p. A shell may have gaps between its marks, so its centre is a mean and needn't be a level. Weight in a distant band can pull a mark far out, and the centre too.", "The shares of the highest filled and the lowest empty state are means over any states that are degenerate with them. Those within 0.3 eV can differ, since a flatter band nearby can outweigh that state.", "The empty d shell of Ba is projected on for the shares, and not for the counts.", "The d shell of Ba is wide enough to take in part of the neighbours' states, so its weight in the filled states can be too high.", "These states are calculated without spin–orbit coupling, which would split Ba 5p.", "The remaining notes are on the crystal's structure and ground state.", "The gap in r²SCAN is typically 20 to 30% too narrow, by our tests."], "caution": "Some of these results are doubtful; see the notes after them.", "values": {"filled_shells": {"Ba 5p": {"electrons_per_atom": 6.0, "centre_eV": -9.92, "lower_mark_eV": -10.3, "upper_mark_eV": -7.3}, "Si 3p": {"electrons_per_atom": 1.0, "centre_eV": -8.6, "lower_mark_eV": -10.5, "upper_mark_eV": -3.8}, "S 3p": {"electrons_per_atom": 1.3, "centre_eV": -6.57, "lower_mark_eV": -10.6, "upper_mark_eV": -3.2}, "O 2p": {"electrons_per_atom": 4.8, "centre_eV": -3.3, "lower_mark_eV": -7.6, "upper_mark_eV": -0.9}}, "shares_within_0.3_eV_of_the_valence_band_top_percent": {"O 2p": 98, "Ba 5d": 1, "the rest": 1}, "shares_within_0.3_eV_of_the_conduction_band_bottom_percent": {"O 2p": 17, "S 3p": 2, "Ba 5d": 2, "the rest": 79}, "shares_of_the_highest_filled_state_percent": {"O 2p": 99, "the rest": 1}, "shares_of_the_lowest_empty_state_percent": {"O 2p": 14, "S 3p": 1, "Ba 5d": 1, "the rest": 84}}, "structure": {"cell": {"a": 7.335, "b": 13.597, "c": 13.617, "beta": 114.26}, "sites": [["Ba", "4e", 0.3476, 0.1396, 0.659], ["Si", "2a", 0, 0, 0], ["S", "4e", 0.1222, 0.7082, 0.5812], ["S", "4e", 0.19, 0.5323, 0.892], ["S", "4e", 0.2565, 0.0753, 0.2231], ["S", "4e", 0.2594, 0.1413, 0.9406], ["O", "4e", 0.0217, 0.0497, 0.6573], ["O", "4e", 0.0385, 0.7129, 0.0074], ["O", "4e", 0.0359, 0.1812, 0.8655], ["O", "4e", 0.0812, 0.0188, 0.1404], ["O", "4e", 0.1284, 0.6146, 0.5232], ["O", "4e", 0.2103, 0.0726, 0.3253], ["O", "4e", 0.2188, 0.0562, 0.0004], ["O", "4e", 0.2439, 0.1776, 0.1963], ["O", "4e", 0.2678, 0.0055, 0.4999], ["O", "4e", 0.3103, 0.6049, 0.8695], ["O", "4e", 0.3053, 0.7238, 0.6725], ["O", "4e", 0.3345, 0.1087, 0.8652], ["O", "4e", 0.3657, 0.2172, 0.0141], ["O", "4e", 0.4409, 0.0262, 0.243]], "relaxed_in": "r²SCAN", "starting_structure": "a guess, made by putting other elements into another crystal's structure, and relaxing or resizing it with learned potentials"}, "ground_state": {"method": "r²SCAN", "program": "our DFT code", "energy_above_hull_meV_per_atom": 0, "magnetic_order": "none"}, "notes_on_the_results": {"notes": ["What a shell has below the lowest energy that is counted, as in the 2s bands of N, O and F, is left out, so its count can be short. That limit may run through a band here, so the marks and centres of Si 3p and S 3p may depend on it.", "The highest energy at which Ba 5p holds most of the states is −9.86 eV, with no empty range between that and the next filled states.", "The rest of the states lies in shells that aren't named, such as most elements' outer s, or in no orbital, as between the atoms. At the conduction-band bottom it is so large that the named shells are a poor description. Most metals' empty p shells aren't projected on, so their neighbours' counts and shares take in part of that weight."]}, "run_times": {"this_property": ["Our DFT code, r²SCAN single point with density of states, 2 runs (78 atoms, 36 k-points, 160-point k-mesh for the density of states): 5.1 to 5.3 min each on 16 vCPUs (AMD EPYC).", "Of these, the runs added for the analysis of the shells (methods run: r²SCAN) used 85 vCPU-minutes.", "Of these, the runs added for the analysis of the band edges (methods run: r²SCAN) used 82 vCPU-minutes.", "A calculation may also rest on runs that weren't added for it."]}}